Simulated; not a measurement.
{"film": "amorphous In–Zn oxide (In:Zn = 2:1)", "defect": "one H in an oxygen vacancy", "series": "Single H atoms in oxygen vacancies in amorphous In–Zn oxide (In:Zn = 2:1), from site to site", "method": "Plane-wave PAW DFT in our DFT code, at the one k-point (¼, ¼, ¼) and at the film's own fixed lattice. r²SCAN found the structures, with the middle of a smooth cutoff at 330 eV in the searches and then at 540 eV. HSE06, DD-PBE0 and HISS are single points at those structures, at 510 eV. DD-PBE0 has 1/ε∞ = 0.246 of exact exchange, by the film's calculated ε∞, and HISS is a double range-separated hybrid. An even number of electrons was relaxed without spin, and then tested for a lower magnetic state in r²SCAN, but in the hybrids only at saddles with a narrow gap. \"HSE06, relaxed\" is no single point, but has each structure converged again in HSE06. At each charge DFT relaxed starting structures about the site, and for a full shell that stayed there a learned potential proposed more. The lowest form at the site was taken, which needn't be the lowest in the cell. Where hops were searched, it then settled, step by step, into any lower minimum that it reaches with its electrons kept, either over less than 0.2 eV or, if that minimum is no hop away, by a way no higher than its lowest hop. Values are for the settled form unless they say otherwise. Only forms with the H on metal were searched, and a hydroxyl beside trapped electrons may lie lower. Further electrons count as the defect's if a metal within 4.2 Å of the H has a good share of them, so their trap may be a new bond beside it. Some starts at −1 moved metals or an O by 1 to 3 Å to make room for one, and how fast such a form arises is unknown. The learned potential followed up only the first round of those starts, and only where that gave a new or lower form. A hop moves an O or H by over 1.5 Å to another site, or changes what an H is bonded to. It keeps any trapped electrons at every minimum and saddle on its way, and in r²SCAN has a barrier back of at least 0.15 eV. Its barrier is r²SCAN's highest saddle over the start, with no zero-point energy or correction for images. Where it has several, those within 0.1 eV of that one were tested too, and some lower ones, as where its prefactor is large. Its rate adds the waiting time over any of them that lengthens the wait by a quarter or more in some method. An untested one may still be the slowest. A rate is along that one way, and counts no time in any minimum but the start. A hop's end may fall further. A single hop may be undone, so these aren't the activation energies of diffusion. Climbing-image nudged elastic bands (NEBs) ran towards the likeliest neighbouring minima. A saddle was sought at each hump, and any that converged was relaxed down both sides, until saddles, or NEBs with no hump, joined the two ends, or a few rounds had run. The lowest hops found are given, with each sort of end in turn. Rates are from harmonic transition-state theory with quantum modes and no thermal expansion, times Skodje and Truhlar's tunnelling factor for a parabolic barrier. A prefactor is one saddle's rate divided by exp(−barrier/kT), so it includes the zero-point energy, which the barrier leaves out. Every method's rate has r²SCAN's prefactor, in which any other mode within 15 cm⁻¹ of zero counts as 15. The modes are the whole cell's, at the lower cutoff. Structures and charges are r²SCAN's. In, Ga and Zn count as bonded to O within 2.65, 2.35 and 2.5 Å, and to H within 2.45, 2.2 and 2.25. A bond to O is broken or made if it passes that by 0.15 Å on both sides. Coordinates are in Å from the O, the vacant site, the H or the middle of two H.", "film's_making": "The film is modelled by 8 cubic, periodic and stoichiometric cells of 168 atoms, with no surface and no hydrogen of their own. A learned potential cooled each from a melt, at 30 K/ps from 1,900 to 700 K, at no pressure. Most compositions were cooled more slowly, but those like this one then tend to crystallise. r²SCAN relaxed the cells to zero pressure, though a cube keeps a shear stress of about 1 GPa, and aged them: it put a vacancy (neutral, and +2) or a proton at each O, or a hydride beside each metal atom, relaxed, undid that and relaxed again, and kept any form that was over 0.04 eV lower with no O–O or metal–metal bond. A wider search can still find lower ones. A sputtered or ALD film isn't made so, and its structure may differ.", "known_errors": "At 34 sites r²SCAN's search was repeated with twice the effort and another seed. Of their 50 lowest barriers, 37 stayed within 0.05 eV. The rest moved by a median of 24%, and three several-fold, mostly as the defect began in another form. At the full cutoff and with opposite finite differences, 12 hops' r²SCAN prefactors moved by 0.08 of a decade (root mean square; 20%), but the harmonic approximation itself wasn't tested. Converged again in cells eight times as large, in r²SCAN at the lower cutoff, 61 barriers moved by 0.10 eV (root mean square; 12% of their mean), and most where the defect rearranges the film widely. Nine more had saddles whose filled level lay over r²SCAN's conduction edge or within 0.3 eV of it, and at least four of those ionised. Even with their electrons kept at the defect, the nine fell by 25% on average (17% in HSE06 at those structures), and two by over 75%. At the same structures, 31 r²SCAN barriers differed in VASP by 0.05 eV (root mean square; 6%). Against the RPA at the same structures, 36 barriers of defects with H were on average 12% lower in r²SCAN, and 7 to 8% in HSE06 and DD-PBE0, while HISS's scattered by 12%. For 24 of bare vacancies, the root mean square difference was 5% in HSE06 and DD-PBE0, 10% in r²SCAN and 14% in HISS.", "lab_check": "We found no measured barrier or rate that is known to be this defect's, so these values are unchecked. Models of films' anneals and transistors' drift that were built on like calculations have missed their tests against measurements.", "cell": {"atoms": "In48 Zn24 O96", "side_Å": 13.08, "film's_density_g/cm³": 6.48}, "site": "cell 8, site 97 (In3), an O that was chosen at random, apart from its cell's others", "charges": [{"charge": "+1", "start": {"vacant_O_site_in_the_perfect_film": {"its_metals_(and_how_many_O_each_has)": "In at 2.04 Å (6 O), In at 2.05 Å (5 O), In at 2.11 Å (5 O)", "Bader_charge_e": -1.3, "electron's_potential_energy_over_the_mean_at_O_eV": 0.37}, "hydrogen_is": "H on metal", "hydrogen": [{"nearest_O_Å": 2.807, "its_metals": "In at 1.80 Å (4 O), In at 1.87 Å (5 O)", "Bader_charge_e": -0.44}]}, "search": "48 relaxations at neighbouring places, 35 NEBs and 41 saddles", "hops": [{"hop": "from H on metal to a hydroxyl", "saddles_on_the_way": 1, "H_moves_Å": [3.07], "film's_change": {"furthest_move": "In by 0.40 Å"}, "saddle": {"its_unstable_mode_moves_most": "H", "hydrogen": [{"nearest_O_Å": 1.497, "its_metals": "In at 2.01 Å (5 O), In at 2.11 Å (4 O)", "Bader_charge_e": -0.06}], "atoms_within_3.5_Å_of_the_moving_H_xyz": "H 0.00 0.00 0.00; O -0.50 0.01 1.41; In -0.42 1.96 0.11; In 0.82 -0.04 -1.95; In -1.18 -2.52 0.06; O 1.61 1.93 1.23; O 0.39 -2.37 -1.45; O 2.74 -0.56 -1.10; O 0.49 -2.74 1.26; O -2.86 -1.32 -0.49; O -2.39 2.14 -0.54; In 0.50 1.26 2.96; Zn -3.38 0.53 0.06; In 3.30 1.01 0.18", "imaginary_wavenumber_cm⁻¹": 1328}, "end": {"hydrogen_is": "a hydroxyl", "hydrogen": [{"nearest_O_Å": 0.992, "next_O_Å": 1.71, "between_those_O_Å": 2.63, "nearest_O's_metals": "In at 2.19 Å (6 O), In at 2.20 Å (5 O), In at 2.60 Å (5 O)", "Bader_charge_e": 0.62}], "trapped_electrons": {"of_the_highest_filled_level": "In with 4 O has 19% (and gains 0.59 e), In with 5 O has 17% (and gains 0.51 e)", "closest_of_those_metals": "In–In at 2.85 Å, against 3.88 in the perfect film"}}, "end_over_the_start_eV": {"r²SCAN": -1.13, "HSE06": -1.2, "DD-PBE0": -1.2, "HISS": -1.06, "HSE06, relaxed": -1.21}, "barrier_eV": {"r²SCAN": 0.95, "HSE06": 0.99, "DD-PBE0": 1.0, "HISS": 1.22, "HSE06, relaxed": 1.0}, "barrier's_range_across_methods": {"eV": 0.27, "percent_of_their_mean": 26}, "zero-point_change_eV": -0.09, "rates": {"100 °C": {"prefactor_THz": 370.0, "log10_of_the_rate_per_second": {"r²SCAN": 1.8, "HSE06": 1.2, "DD-PBE0": 1.1, "HISS": -1.9, "HSE06, relaxed": 1.1}, "range_in_decades": 3.6, "H's_rate_over_D's": 4.8}, "250 °C": {"prefactor_THz": 97.0, "log10_of_the_rate_per_second": {"r²SCAN": 4.9, "HSE06": 4.4, "DD-PBE0": 4.4, "HISS": 2.3, "HSE06, relaxed": 4.3}, "range_in_decades": 2.6, "H's_rate_over_D's": 2.4}, "400 °C": {"prefactor_THz": 60.0, "log10_of_the_rate_per_second": {"r²SCAN": 6.7, "HSE06": 6.3, "DD-PBE0": 6.3, "HISS": 4.7, "HSE06, relaxed": 6.3}, "range_in_decades": 2.0, "H's_rate_over_D's": 1.9}}}, {"hop": "from H on metal to a hydroxyl", "saddles_on_the_way": 1, "H_moves_Å": [2.77], "film's_change": {"furthest_move": "Zn by 1.47 Å", "move_over_0.5_Å": "1 Zn, 2 O and 1 In", "bonds_broken": "3 Zn–O", "bonds_made": "2 Zn–O"}, "saddle": {"its_unstable_mode_moves_most": "H", "hydrogen": [{"nearest_O_Å": 1.485, "its_metals": "In at 1.98 Å (5 O), In at 1.99 Å (3 O)", "Bader_charge_e": -0.08}], "atoms_within_3.5_Å_of_the_moving_H_xyz": "H 0.00 0.00 0.00; O -0.10 1.42 0.42; In -0.92 -0.35 1.72; In 0.71 -1.70 -0.76; Zn 1.23 1.45 -1.27; O 2.47 0.68 0.48; O 1.58 -0.25 -2.19; O 1.14 -0.15 2.68; O -2.81 0.04 0.96; Zn -1.32 2.61 -0.65; In 1.65 1.94 2.02; O 2.36 -2.50 0.30", "imaginary_wavenumber_cm⁻¹": 1188}, "end": {"hydrogen_is": "a hydroxyl", "hydrogen": [{"nearest_O_Å": 0.978, "next_O_Å": 2.0, "between_those_O_Å": 2.7, "nearest_O's_metals": "Zn at 2.05 Å (4 O), In at 2.36 Å (6 O), In at 2.43 Å (5 O)", "Bader_charge_e": 0.58}], "trapped_electrons": {"of_the_highest_filled_level": "In with 3 O has 20% (and gains 0.60 e), In with 5 O has 15% (and gains 0.46 e)", "closest_of_those_metals": "In–In at 2.86 Å, against 3.88 in the perfect film"}}, "end_over_the_start_eV": {"r²SCAN": -0.61, "HSE06": -0.7, "DD-PBE0": -0.69, "HISS": -0.6, "HSE06, relaxed": -0.7}, "barrier_eV": {"r²SCAN": 1.15, "HSE06": 1.19, "DD-PBE0": 1.2, "HISS": 1.43, "HSE06, relaxed": 1.19}, "barrier's_range_across_methods": {"eV": 0.27, "percent_of_their_mean": 22}, "zero-point_change_eV": -0.08, "rates": {"100 °C": {"prefactor_THz": 450.0, "log10_of_the_rate_per_second": {"r²SCAN": -0.9, "HSE06": -1.5, "DD-PBE0": -1.6, "HISS": -4.6, "HSE06, relaxed": -1.5}, "range_in_decades": 3.7, "H's_rate_over_D's": 3.4}, "250 °C": {"prefactor_THz": 160.0, "log10_of_the_rate_per_second": {"r²SCAN": 3.1, "HSE06": 2.7, "DD-PBE0": 2.6, "HISS": 0.5, "HSE06, relaxed": 2.7}, "range_in_decades": 2.6, "H's_rate_over_D's": 2.1}, "400 °C": {"prefactor_THz": 110.0, "log10_of_the_rate_per_second": {"r²SCAN": 5.4, "HSE06": 5.1, "DD-PBE0": 5.1, "HISS": 3.4, "HSE06, relaxed": 5.1}, "range_in_decades": 2.0, "H's_rate_over_D's": 1.8}}}, {"hop": "H moves among the metals", "saddles_on_the_way": 3, "H_moves_Å": [2.87], "film's_change": {"furthest_move": "O by 0.93 Å", "move_over_0.5_Å": "1 O and 1 In", "bonds_broken": "2 Zn–O", "bonds_made": "2 In–O"}, "saddle": {"its_unstable_mode_moves_most": "H", "hydrogen": [{"nearest_O_Å": 2.705, "its_metals": "Zn at 1.61 Å (3 O)", "Bader_charge_e": -0.42}], "atoms_within_3.5_Å_of_the_moving_H_xyz": "H 0.00 0.00 0.00; Zn 1.42 0.73 -0.20; O -0.16 1.74 2.06; O 2.21 -0.85 -1.33; Zn -1.10 2.54 0.51; In 1.43 -2.48 -0.14; In -0.79 -0.12 2.76; O 2.50 0.60 1.53; O -2.35 1.79 -0.85; Zn -1.53 -1.78 -2.05; Zn 0.96 -0.71 -2.89; O -0.08 -2.80 -1.41; O -2.67 -0.11 1.97; O -0.93 -0.34 -3.18; Zn -1.52 1.41 -2.63; O -2.84 -1.70 -0.57", "imaginary_wavenumber_cm⁻¹": 160}, "end": {"hydrogen_is": "H on metal", "hydrogen": [{"nearest_O_Å": 2.595, "its_metals": "Zn at 1.58 Å (3 O)", "Bader_charge_e": -0.4}]}, "end_over_the_start_eV": {"r²SCAN": 1.27, "HSE06": 1.38, "DD-PBE0": 1.38, "HISS": 1.48, "HSE06, relaxed": 1.37}, "barrier_eV": {"r²SCAN": 1.68, "HSE06": 1.72, "DD-PBE0": 1.72, "HISS": 1.77, "HSE06, relaxed": 1.64}, "barrier's_range_across_methods": {"eV": 0.13, "percent_of_their_mean": 8}, "zero-point_change_eV": -0.03, "other_saddles_that_slow_it": [{"over_r²SCAN's_highest_eV": {"r²SCAN": -0.01, "HSE06": 0.07, "DD-PBE0": 0.07, "HISS": 0.15}, "imaginary_wavenumber_cm⁻¹": 74, "zero-point_change_eV": -0.05, "prefactor_THz": {"100 °C": 94.0, "250 °C": 83.0, "400 °C": 78.0}}], "rates": {"100 °C": {"prefactor_THz": 140.0, "log10_of_the_rate_per_second": {"r²SCAN": -8.9, "HSE06": -10.3, "DD-PBE0": -10.3, "HISS": -12.1, "HSE06, relaxed": -9.2}, "range_in_decades": 3.2, "H's_rate_over_D's": 1.3}, "250 °C": {"prefactor_THz": 120.0, "log10_of_the_rate_per_second": {"r²SCAN": -2.4, "HSE06": -3.4, "DD-PBE0": -3.4, "HISS": -4.7, "HSE06, relaxed": -2.6}, "range_in_decades": 2.2, "H's_rate_over_D's": 1.2}, "400 °C": {"prefactor_THz": 120.0, "log10_of_the_rate_per_second": {"r²SCAN": 1.1, "HSE06": 0.4, "DD-PBE0": 0.4, "HISS": -0.6, "HSE06, relaxed": 1.0}, "range_in_decades": 1.7, "H's_rate_over_D's": 1.2}}, "notes": ["Its rates, and H's over D's (in r²SCAN), count the other saddle given too, while the barrier and the prefactor beside them are those of r²SCAN's highest alone. A height over it is from single points at both saddles, as the search left them, with spin tested only at a narrow gap. Relaxed HSE06 takes HSE06's."]}]}], "note_on_the_runs": "A run of rough relaxations has up to four, with the time of all and the steps of the longest.", "run_times": ["rough r²SCAN relaxations of a search, in our DFT code, 4 runs (168 atoms): 464 to 722 s each on 4 vCPUs (AMD EPYC).", "rough r²SCAN relaxations of a search, in our DFT code, 11 runs (168 atoms): 236 to 540 s each on 8 vCPUs (AMD EPYC, Intel Xeon).", "rough r²SCAN bands, with their saddles and descents, in our DFT code, 35 runs (168 atoms): 92 to 1,254 s each on 8 vCPUs (AMD EPYC, Intel Xeon).", "r²SCAN saddle search and single point, in our DFT code, 3 runs (168 atoms): 239 to 273 s each on 8 vCPUs (AMD EPYC).", "single points in HSE06, DD-PBE0, HISS, with the search for lower states, in our DFT code, 2 runs (168 atoms): 45 to 51 s each on one H100.", "HSE06 saddle search and single point, in our DFT code, 3 runs (168 atoms): 31 to 36 s each on one H100.", "r²SCAN relaxation and single point, in our DFT code, 3 runs (168 atoms): 195 to 222 s each on 8 vCPUs (AMD EPYC).", "single points in HSE06, DD-PBE0, HISS, with the search for lower states, in our DFT code, 4 runs (168 atoms): 38 to 47 s each on one H200.", "HSE06 relaxation and single point, in our DFT code, 2 runs (168 atoms): 23 to 24 s each on one H200.", "the whole cell's rough r²SCAN force constants, by finite differences, in our DFT code, 2 runs (168 atoms): 202 to 215 s each on one H100.", "the whole cell's rough r²SCAN force constants, by finite differences, in our DFT code, 3 runs (168 atoms): 180 to 214 s each on one H200.", "HSE06 relaxation and single point, in our DFT code (168 atoms): 25 s on one H100.", "single points in r²SCAN, HSE06, DD-PBE0, HISS, with the search for lower states, in our DFT code, 2 runs (168 atoms): 41 to 63 s each on one H100."]}